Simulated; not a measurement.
{"reaction": "RhCl(CO)2 + SiF4 → RhF(CO)2 + SiClF3", "what": "Exchange of ligands in the gas: Cl on Rh changes places with F on the Si of SiF4.", "about": "One reaction of two uncharged molecules in the gas. The first is a precursor for atomic layer or chemical vapour deposition, a fragment of one or the product of its earlier exchanges, and the other a co-reactant, etchant, by-product or radical that it may meet. Such reactions run where doses overlap, and are only analogues of those on a surface. The reaction was listed by rule, so the same pair may react faster in another way, and its molecules may never have been made. Each is taken as a monomer, though some, such as BH3 and many of Al's, dimerise. Formulas show which atoms are joined, and no multiple bonds.", "method": {"program": "PySCF 2.15.1, in Gaussian basis sets with density fitting. Elements beyond Kr have scalar-relativistic core potentials, and lighter ones no relativity.", "search": "The learned potential OrbMol-v2 searched each molecule's shapes, conformers and spins. It sought the path from random guesses with the bonds half made, and by drawing the free molecules together, and followed each saddle down on both sides. Isomers of one complex are taken to interconvert freely.", "structures": "The lowest few forms of each molecule and the lowest path's saddles were relaxed in ωB97X-D3(BJ), in def2-TZVP with def2-SVP on C and H. So were that path's intermediates, and the reactants' complex and the deepest one where the potential binds them by over 34 kJ/mol, in one whole spin. That functional also gave the harmonic vibrations (by finite differences), the dipoles, the Mayer bond orders and the Hirshfeld charges, whose free atoms are spherical, spin-restricted Hartree–Fock ones.", "energies": "Single points on those structures in def2-TZVPD, with no counterpoise correction. ωB97M-V is the main method, and each molecule has the spin that is lowest in it. Open shells are unrestricted, and so is a singlet saddle, pair's complex or molecule with a partly filled d shell, where ωB97X-D3(BJ) finds that lower. Those states were tested for stability only in that functional, from which the others start. The d⁰ molecules of Cr, Ru and Os were tested too, unless a doubt says otherwise, but are taken as open shells only where all four functionals prefer that by 8 kJ/mol or more, since exact exchange favours it. Other singlet molecules are restricted and untested. r²SCAN has no exact exchange, and usually puts barriers too low. Spin–orbit coupling is left out, but for the levels of free O, OH and halogen atoms, which are from separate first-order PBE0 runs in our DFT code.", "CCSD(T)": "On restricted Hartree–Fock orbitals with a frozen core, in def2-TZVPP, plus MP2's change on going to def2-QZVPP. It isn't extrapolated to a complete basis. Transition metals' outer s and p shells, and the d shells of Ga to Br and In to I, are correlated in these valence bases with no counterpoise correction, which overbinds their saddles and complexes (by up to 26 kJ/mol, or 39%, in a few tests in MP2).", "thermal_terms": "Ideal gases at 1 bar, of rigid rotors with unscaled harmonic vibrations, each in one conformer. The entropy of modes under about 100 cm⁻¹ is damped by Grimme's formula. All the methods share these terms.", "rates": "Transition-state theory from the free reactants over each saddle, with Eckart's tunnelling. That is in series with their meeting, as hard spheres 5 Å across, and with the products' parting, by detailed balance with such a meeting (or for a single product, with its falling apart at kT/h). They're forward rates, in the limit of high pressure, with any complex in a steady state. An error of 10 kJ/mol changes one eightfold at 300 °C. The shared entropies' error can be tenfold too, and isn't in the spread."}, "known_errors": ["Against measurements on small molecules, ωB97M-V missed three of our five marks. Its reaction enthalpies are off by 7 kJ/mol on average (8%) in 27 cases with no transition metal, which passed, and by 20 (24%) in 14 with one, which missed. Its 16 rates of abstraction are off threefold on average, which passed. Its 12 other rates are off twentyfold, and their changes between like cases by 106%, which missed. The worst are its only two of transition metals: Ti(NMe2)4 with NH3 is ten million times too slow, for no known reason, and Fe(CO)4 with H2, which changes spin, 20,000 times too fast. Its 20 activation energies are off by 7 kJ/mol (42%), which missed. In that order CCSD(T), which lacks that Ti case, is off by 6%, 16%, elevenfold, eightfold and 21%. Four more cases have no calculated rate. Nearly all the rates are of silanes and germanes, and none is of Mo, W, Ru, Rh or Ir, nor of an exchange between centres, a silylation, an addition to an oxo or a transfer of O.", "In 47 random cases with a rate, most of them small, a separate search from other random starts gave one over ten times higher in 1 (2%), by 300,000 times, and over ten times lower in 2.", "DFT refines only the potential's lowest saddle for a stage, unless that fails. "], "molecules": {"RhCl(CO)2": {"spin": "singlet", "reacting_bonds": ["Rh–Cl 2.24 Å, order 0.84"], "charges_e": ["Rh +0.27"], "dipole_D": 3.4, "symmetry_number": 1}, "SiF4": {"spin": "singlet", "reacting_bonds": ["Si–F 1.57 Å, order 1.20"], "charges_e": ["Si +0.69"], "dipole_D": 0.0, "symmetry_number": 12}, "RhF(CO)2": {"spin": "singlet", "reacting_bonds": ["Rh–F 1.90 Å, order 0.62"], "charges_e": ["Rh +0.34"], "dipole_D": 3.15, "symmetry_number": 1}, "SiClF3": {"spin": "singlet", "reacting_bonds": ["Si–Cl 2.00 Å, order 1.28"], "charges_e": ["Si +0.59"], "dipole_D": 0.63, "symmetry_number": 3}}, "reaction_enthalpy_at_298_K_kJ_mol": {"ωB97M-V": 117.5, "PW6B95-D3(BJ)": 120.0, "PBE0-D3(BJ)": 117.9, "r²SCAN-D4": 113.8, "CCSD(T)": 129.0, "range": "15.2 kJ/mol, 13% of their mean size", "signs": "agree"}, "of_which_zero_point_kJ_mol": -1.4, "reaction_entropy_at_298_K_J_mol_K": 13.9, "ωB97M-V_reaction_free_energy_at_1_bar_kJ_mol": {"100 °C": 112.1, "200 °C": 110.3, "300 °C": 108.5, "400 °C": 106.6}, "paths": [{"whole_spin": "singlet", "tries": 64, "path": "The lowest found. A lower one may exist.", "stages": [{"saddle_between": "the reactants' complex and an intermediate with both the old and the new bonds, by descents in DFT", "imaginary_mode_cm-1": "60i", "enthalpy_over_the_free_reactants_at_298_K_kJ_mol": {"ωB97M-V": -12.1, "PW6B95-D3(BJ)": -7.3, "PBE0-D3(BJ)": -2.6, "r²SCAN-D4": -6.9, "CCSD(T)": 2.3, "range": "14.4 kJ/mol, of values near zero", "signs": "differ"}, "of_which_zero_point_kJ_mol": 3.7, "entropy_at_298_K_J_mol_K": -178.4, "parting": ["Rh–Cl 2.33 Å, order 0.54", "Si–F 1.73 Å, order 0.76"], "forming": ["Rh–F 2.09 Å, order 0.22", "Si–Cl 2.30 Å, order 0.69"], "charge_on_the_first_reactants_atoms_e": 0.24, "structure_Å": "Rh 0.00 0.00 0.00; C -0.76 1.05 1.30; O -1.25 1.67 2.13; C 0.73 1.53 -0.81; O 1.18 2.44 -1.31; Cl -0.74 -2.08 0.74; F 0.01 -4.42 -0.26; Si 0.68 -3.06 -0.79; F 0.77 -3.51 -2.32; F 0.75 -1.42 -1.35; F 2.09 -3.03 -0.07"}, {"no_barrier": "On the potential the free products can fall together into an intermediate with both the old and the new bonds with no barrier. ωB97X-D3(BJ) single points at 20 places on that approach, from +1 to -145 kJ/mol over those molecules in their lowest spins, show none over 4 kJ/mol, though one between two of them wouldn't show, and that functional and basis tend to bind more than ωB97M-V does."}], "lowest_complexes_found": [{"what": "the reactants' complex", "enthalpy_over_the_free_reactants_at_298_K_kJ_mol": {"ωB97M-V": -41.0, "PW6B95-D3(BJ)": -35.5, "PBE0-D3(BJ)": -31.7, "r²SCAN-D4": -39.0, "range": "9.3 kJ/mol, 25% of their mean size", "signs": "agree"}, "entropy_at_298_K_J_mol_K": -152.3, "parting": ["Rh–Cl 2.29 Å, order 0.72", "Si–F 1.61 Å, order 0.96"], "forming": ["Rh–F 2.26 Å, order 0.12", "Si–Cl 3.10 Å, order 0.14"], "charge_on_the_first_reactants_atoms_e": -0.03}, {"what": "an intermediate with both the old and the new bonds", "enthalpy_over_the_free_reactants_at_298_K_kJ_mol": {"ωB97M-V": -11.6, "PW6B95-D3(BJ)": -6.5, "PBE0-D3(BJ)": -2.0, "r²SCAN-D4": -5.8, "range": "9.6 kJ/mol, of values near zero", "signs": "too near zero to tell"}, "entropy_at_298_K_J_mol_K": -168.6, "parting": ["Rh–Cl 2.34 Å, order 0.52", "Si–F 1.77 Å, order 0.72"], "forming": ["Rh–F 2.07 Å, order 0.24", "Si–Cl 2.23 Å, order 0.76"], "charge_on_the_first_reactants_atoms_e": 0.28}]}], "rates": {"°C": [100, 200, 300, 400], "log10_rate_constant_cm3_per_molecule_and_s": {"ωB97M-V": [-25.3, -21.7, -19.4, -17.7], "PW6B95-D3(BJ)": [-25.6, -22.0, -19.6, -17.9], "PBE0-D3(BJ)": [-25.3, -21.8, -19.4, -17.8], "r²SCAN-D4": [-24.8, -21.3, -19.0, -17.4], "CCSD(T)": [-26.9, -23.0, -20.4, -18.6], "range": [2.1, 1.7, 1.4, 1.2]}, "ωB97M-V_log10_chance_per_collision": [-15.7, -12.2, -9.9, -8.3], "ωB97M-V_limited_at_300_°C_by": "the products' parting, so this is only a ceiling, and the need to line up can make the real rate far lower", "ωB97M-V_tunnelling_factor_at_the_highest_saddle": [1.0, 1.0, 1.0, 1.0]}, "doubts": ["Some of these results are doubtful; see the notes after them."], "notes_on_the_results": {"doubts": ["Its highest saddle lies below the free reactants in electronic energy, where transition-state theory overstates the rate. No barrier was sought on the way into the complex before it."]}, "run_times": ["search over shapes, conformers and spins, with the learned potential OrbMol-v2, 4 runs (5 to 6 atoms): 18 to 26 s each on 4 vCPUs (AMD EPYC).", "ωB97X-D3(BJ) relaxations and vibrations, and single points in four functionals, in PySCF, 2 runs (6 atoms): 1,170 to 1,873 s each on 16 vCPUs (AMD EPYC).", "ωB97X-D3(BJ) relaxations and vibrations, and single points in four functionals, in PySCF, 2 runs (5 atoms): 58 to 79 s each on 8 vCPUs (AMD EPYC).", "search for a reaction's path, with the learned potential OrbMol-v2 (11 atoms): 204 s on 16 vCPUs (AMD EPYC).", "ωB97X-D3(BJ) saddle search and vibrations, and single points in four functionals, in PySCF (11 atoms): 6,055 s on 16 vCPUs (AMD EPYC).", "ωB97X-D3(BJ) single points along a path, in PySCF (11 atoms): 841 s on 16 vCPUs (AMD EPYC).", "ωB97X-D3(BJ) relaxation of a complex, its vibrations, and single points in four functionals, in PySCF, 2 runs (11 atoms): 1,627 to 1,657 s each on 16 vCPUs (Intel Xeon).", "CCSD(T) in a triple-zeta basis, and MP2 in that and a quadruple-zeta one, in PySCF (11 atoms): 4,753 s on 32 vCPUs (Intel Xeon).", "CCSD(T) in a triple-zeta basis, and MP2 in that and a quadruple-zeta one, in PySCF, 4 runs (5 to 6 atoms): 86 to 696 s each on 8 vCPUs (AMD EPYC)."]}